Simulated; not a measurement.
{"formula": "ZrNi4B4", "space_group": "P4_2/nmc", "property": "Bader charges", "method": {"name": "r²SCAN, with Bader's analysis of the density", "program": "our DFT code", "known_error": "In our tests on over 100 crystals, our DFT code's and VASP's mean charges of an element differed by 0.01 e in the median, and by about 0.3 e at most, in perchlorates, where our DFT code's match a calculation with all the electrons."}, "notes": ["A Bader charge is not an oxidation state: in a salt it's usually smaller, and in an alloy it also counts how the atoms share the space.", "Our own script averages the atoms' charges, and gives any maximum of the density on a bond between two like atoms of a non-metal or metalloid to those atoms.", "Electrons between the atoms, as in an electride, count as an atom's unless the density has a maximum there."], "values": {"mean_charges_e": {"Zr": 1.86, "Ni": -0.09, "B": -0.38}, "mean_basin_volumes_Å3": {"Zr": 12.3, "Ni": 10.1, "B": 7.9}}, "structure": {"origin_choice": 2, "cell": {"a": 4.954, "c": 6.883}, "sites": [["Zr", "2a", 0.75, 0.25, 0.75], ["Ni", "8g", 0.25, 0.497, 0.6158], ["B", "8g", 0.25, 0.0765, 0.9103]], "relaxed_in": "r²SCAN", "starting_structure": "a guess, made by putting other elements into a known structure and scaling its cell"}, "ground_state": {"method": "r²SCAN", "program": "our DFT code", "energy_above_hull_meV_per_atom": 91, "magnetic_order": "none"}, "run_times": {"this_property": ["Our DFT code, r²SCAN single point with Bader charges (18 atoms, 490 k-points): 59 s on 4 vCPUs (Intel Xeon)."]}}